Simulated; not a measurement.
{"series": "Adsorption of RuCp2 on fluorinated SiO₂", "what_changes": "its form and face", "about": "These values are gathered from the members' own records, and the series may have further members that aren't given here. A pair of members is compared in the methods that have both. The methods disagree on it if two put it in opposite orders, each by more than any stated margin, and it's otherwise too close to tell if one is within that margin. Signs are counted likewise. A percentage is null where the mean size is within the margin. Agreement between methods doesn't show that they're right.", "quantities": [{"quantity": "adsorption energy, in eV", "methods_and_checks": ["Plane-wave PAW DFT, with one adsorbate in a periodic slab's cell. A learned potential proposed the poses, r²SCAN+rVV10 relaxed the best, and the other functionals took its lowest structure, which they relaxed again on metals and left as it was elsewhere, so another form may be lower in them. Each value is for the lowest structure found in which the adsorbate stays whole, counted from the clean slab and the free adsorbate, and is negative for binding. A member that reacted in every start, or in effect in its lowest structure, is missing. Reactions weren't searched for and no barrier was calculated, so a member with no remark on a lower product may be only metastable too. Members can also differ in their cell, as each one's coverage shows, and unlike surfaces in their slab's thickness and in how fully they're ended."], "members": [{"member": "α-quartz SiO₂(0001) with 9.7 F per nm²", "note": "0.7 per nm²; no bond to the surface; its class is unchecked against measurements", "r²SCAN+rVV10": -0.38, "rev-vdW-DF2": -0.28, "RPBE-D3": -0.32, "HSE06-D3": -0.38, "ωB97M-V": -0.39}, {"member": "α-cristobalite SiO₂(101) with 4.9 F per nm²", "note": "0.6 per nm²; no bond to the surface; its class is unchecked against measurements", "r²SCAN+rVV10": -0.47, "rev-vdW-DF2": -0.37, "RPBE-D3": -0.41, "HSE06-D3": -0.49, "ωB97M-V": -0.5}, {"member": "amorphous SiO₂ with 4.1 F per nm²", "note": "0.7 per nm²; no bond to the surface, reaching below the outermost atoms; counted from a metastable form of the clean slab; its class is unchecked against measurements", "r²SCAN+rVV10": -0.6, "rev-vdW-DF2": -0.51, "RPBE-D3": -0.57, "HSE06-D3": -0.7, "ωB97M-V": -0.65}], "agreement": {"margin": 0.05, "all methods": {"on_each_member's_sign": {"agree": 3, "disagree": 0}, "on_each_pair's_order": {"agree": 3, "disagree": 0}}, "rev-vdW-DF2 against r²SCAN+rVV10": {"on_each_member's_sign": {"agree": 3, "disagree": 0}, "on_each_pair's_order": {"agree": 3, "disagree": 0}, "mean_difference": 0.0967, "mean_absolute_difference_as_percent_of_the_mean_size": 20.0, "mean_absolute_difference_in_changes_between_members_as_percent_of_their_mean_size": 4.5}, "RPBE-D3 against r²SCAN+rVV10": {"on_each_member's_sign": {"agree": 3, "disagree": 0}, "on_each_pair's_order": {"agree": 3, "disagree": 0}, "mean_difference": 0.05, "mean_absolute_difference_as_percent_of_the_mean_size": 10.3, "mean_absolute_difference_in_changes_between_members_as_percent_of_their_mean_size": 13.6}, "HSE06-D3 against r²SCAN+rVV10": {"on_each_member's_sign": {"agree": 3, "disagree": 0}, "on_each_pair's_order": {"agree": 3, "disagree": 0}, "mean_difference": -0.04, "mean_absolute_difference_as_percent_of_the_mean_size": 8.3, "mean_absolute_difference_in_changes_between_members_as_percent_of_their_mean_size": 45.5}, "ωB97M-V against r²SCAN+rVV10": {"on_each_member's_sign": {"agree": 3, "disagree": 0}, "on_each_pair's_order": {"agree": 3, "disagree": 0}, "mean_difference": -0.03, "mean_absolute_difference_as_percent_of_the_mean_size": 6.2, "mean_absolute_difference_in_changes_between_members_as_percent_of_their_mean_size": 18.2}}}]}